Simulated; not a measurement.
{"series": "Single impacts of Xe at 6.8 eV on bare Pt(111), aimed at point 10 of an evenly scattered sequence", "what_changes": "the angle from the normal", "about": "These values are gathered from the members' own records, and the series may have further members that aren't given here. A pair of members is compared in the methods that have both. The methods disagree on it if two put it in opposite orders, each by more than any stated margin, and it's otherwise too close to tell if one is within that margin. Signs are counted likewise. A percentage is null where the mean size is within the margin. Agreement between methods doesn't show that they're right.", "quantities": [{"quantity": "the share of its energy that the projectile takes away, in %", "methods_and_checks": ["Each value is from one trajectory of a neutral atom into a slab at rest, by Born–Oppenheimer dynamics in VASP in the functional that is named. In r²SCAN this method passed our check against measured scattering and trapping of noble gases on Pt and W, which doesn't test damage or sputtering. The periodic cells are small, which can change what leaves and the damage. Such cells were tested against much larger ones with Ar, on a learned potential. Where either cell lost an atom off its top, both lost as many in about 70%. The counts of broken bonds differed by 28% of their mean. Bonds are judged by distance."], "members": [{"member": "30°", "note": "In r²SCAN: The Xe is reflected, and keeps 2.05 eV (30.1% of its energy). Nothing else leaves within 406 fs. No bond is left broken or new.", "r²SCAN": 30.1}, {"member": "45°", "note": "In r²SCAN: The Xe is reflected, and keeps 3.58 eV (52.6% of its energy). Nothing else leaves within 428 fs. No bond is left broken or new.", "r²SCAN": 52.6}]}, {"quantity": "the projectile's greatest depth beneath the host's highest atom, in Å", "methods_and_checks": ["Each value is from one trajectory of a neutral atom into a slab at rest, by Born–Oppenheimer dynamics in VASP in the functional that is named. In r²SCAN this method passed our check against measured scattering and trapping of noble gases on Pt and W, which doesn't test damage or sputtering."], "members": [{"member": "30°", "r²SCAN": -1.67}, {"member": "45°", "r²SCAN": -1.81}]}, {"quantity": "the greatest kinetic energy of any of the slab's atoms, in eV", "methods_and_checks": ["Each value is from one trajectory of a neutral atom into a slab at rest, by Born–Oppenheimer dynamics in VASP in the functional that is named. In r²SCAN this method passed our check against measured scattering and trapping of noble gases on Pt and W, which doesn't test damage or sputtering."], "members": [{"member": "30°", "r²SCAN": 2.35}, {"member": "45°", "r²SCAN": 1.48}]}, {"quantity": "the potential energy at the step with the greatest force on the projectile, in eV", "methods_and_checks": ["Single points in VASP on structures from one r²SCAN trajectory for each member, counted from the slab at rest and the projectile far away. All the methods share those structures, and what an impact leaves is partly chance, so their agreement doesn't make a jump between members a trend. No such energy has been checked against a measurement."], "members": [{"member": "30°", "r²SCAN": 3.84, "r²SCAN+rVV10": 3.5, "PBEsol": 3.19, "RPBE": 4.74}, {"member": "45°", "r²SCAN": 2.87, "r²SCAN+rVV10": 2.54, "PBEsol": 2.27, "RPBE": 3.72}], "agreement": {"margin": 0.2, "all methods": {"on_each_member's_sign": {"agree": 2, "disagree": 0}, "on_each_pair's_order": {"agree": 1, "disagree": 0}}, "r²SCAN+rVV10 against r²SCAN": {"on_each_member's_sign": {"agree": 2, "disagree": 0}, "on_each_pair's_order": {"agree": 1, "disagree": 0}, "mean_difference": -0.335, "mean_absolute_difference_as_percent_of_the_mean_size": 10.0, "mean_absolute_difference_in_changes_between_members_as_percent_of_their_mean_size": 1.0}, "PBEsol against r²SCAN": {"on_each_member's_sign": {"agree": 2, "disagree": 0}, "on_each_pair's_order": {"agree": 1, "disagree": 0}, "mean_difference": -0.625, "mean_absolute_difference_as_percent_of_the_mean_size": 18.6, "mean_absolute_difference_in_changes_between_members_as_percent_of_their_mean_size": 5.2}, "RPBE against r²SCAN": {"on_each_member's_sign": {"agree": 2, "disagree": 0}, "on_each_pair's_order": {"agree": 1, "disagree": 0}, "mean_difference": 0.875, "mean_absolute_difference_as_percent_of_the_mean_size": 26.1, "mean_absolute_difference_in_changes_between_members_as_percent_of_their_mean_size": 5.2}}}]}